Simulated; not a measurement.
{"material": "Cmcm TlI(001) on Fm-3m LaP(100)", "family": "junctions of semiconductors and insulators", "design": {"substrate": "LaP", "film": "TlI", "fit": 1}, "method": "One abrupt interface between two stoichiometric slabs in vacuum, at 0 K, with the film strained to the substrate. Indices are on the axes of each space group's standard setting. Each crystal was relaxed beforehand in r²SCAN+rVV10 in VASP. The learned potential PET-MAD ranked its faces and endings, and with D3 chose the arrangement, and but for magnetic metals and some other magnets set the film's thinning and inner displacements and each slab's far face, which DFT holds as they are. r²SCAN+rVV10 in our DFT code (PAW, 480 eV, dipole correction) relaxed up to 6 Å on each side of the interface, and the same atoms of each slab alone, for up to three pairs of endings. The values are those of the pair with the highest work of separation less the cost of its two cuts, which is the potential's less what the bare slabs gain in DFT. Band edges are those of the unstrained bulk crystals in HSE06, plus any spin–orbit shift, lined up by the atoms' potentials in each slab's middle, and followed to the interface along any field there. The spin–orbit shifts of LaP and TlI are HSE06's own, on that build. They're how far the whole zone's edges move, against the mean potential, when the coupling is turned on.", "check_against_measurements": {"summary": "The valence offsets were compared with published measurements on 103 pairs, whatever face was measured, and the conduction offsets on 40, many of them derived from measured gaps. They were 0.91 and 0.93 eV off (root mean square). Half of the valence offsets were within 0.38 eV, but 19 missed by over 1 eV, and the worst by 3.9 eV. Sorted afterwards, those with a face that is said to be made neutral by a partly filled plane, or with a warning of a field, did no better than predicting no change, and those with a gap of over 6 eV were about 1.2 eV off. The work and the dipole are unchecked. About a fifth of the library was added after this comparison: most of its magnets, ordered alloys and semimetals, every crystal of over 24 atoms, and those with Pr, Nd or a noble gas.", "properties": {"valence offset": {"bar": "missed, with a mean error in a change of 0.92 eV, against a bar of 0.35 and 1.76 for predicting no change", "least_change_taken_as_resolved": "0.95 eV"}, "conduction offset": {"bar": "missed, with a mean error in a change of 0.70 eV, against a bar of 0.35 and 1.42 for predicting no change", "least_change_taken_as_resolved": "0.95 eV"}}}, "known_limit": "Our DFT code often warns that a k-mesh, which is shifted off Γ, lacks the crystal's symmetry. For 107 bulk crystals with that warning, the HSE06 gaps were within 0.1 eV of VASP's. Its effect on the slabs is untested.", "warnings": ["Nothing tests how far the two crystals would react in time, or whether this interface could be grown. Other faces, endings or oxygen contents can give very different values."], "caution": "Some of these results are doubtful; see the notes after them.", "substrate": {"formula": "LaP", "space_group": "Fm-3m", "lattice_lengths_A": [6.05, 6.05, 6.05], "face": "(100)", "cells_in_the_ending": 1, "outer_planes_before_relaxing": "LaP, LaP at 3.0 Å", "on_the_relaxed_bare_face": "each element's outermost atom lies at a depth of 0.0 Å for P and 0.0 Å for La", "hse06_gap_eV": 0.07, "r2scan_rvv10_gap_without_spin_orbit_coupling_eV": 0.05, "spin_orbit_coupling_included": true, "bare_ionisation_energy_eV": 3.99, "bare_electron_affinity_eV": 3.91}, "film": {"formula": "TlI", "space_group": "Cmcm", "lattice_lengths_A": [4.593, 12.852, 5.215], "face": "(001)", "cells_in_the_ending": 1, "outer_planes_before_relaxing": "TlI, TlI at 2.6 Å", "on_the_relaxed_bare_face": "each element's outermost atom lies at a depth of 0.0 Å for I and 0.1 Å for Tl", "note": "The lattice lengths are the unstrained crystal's, and the bare levels the strained film's.", "hse06_gap_eV": 2.14, "r2scan_rvv10_gap_without_spin_orbit_coupling_eV": 2.4, "spin_orbit_coupling_included": true, "bare_ionisation_energy_eV": 5.66, "bare_electron_affinity_eV": 3.52}, "fit": "5 cells of TlI(001) on 8 of LaP(100), with [3-10] along [01-3], in 146.4 Å² and 198 atoms; the film is strained by +1.6% and −2.4% in the plane and +0.2% along its normal", "values": {"valence_offset_eV": -1.14, "conduction_offset_eV": 0.93, "work_of_separation_J_per_m2": 0.56, "shortest_distance_across_A": 3.05, "interface_dipole_eV": 0.53, "alignment": "straddling (type I), with the lower conduction edge in LaP and the higher valence edge in LaP"}, "standard_errors": {}, "definitions": {"valence_offset_eV": "The film's valence edge less the substrate's.", "conduction_offset_eV": "The film's conduction edge less the substrate's.", "work_of_separation_J_per_m2": "The energy to part the interface into two relaxed slabs, with the film still strained.", "shortest_distance_across_A": "The shortest distance between an atom of the substrate and one of the film.", "interface_dipole_eV": "How far joining raises the film's levels against the substrate's, from where a common vacuum level puts them."}, "search": ["the learned potential PET-MAD, with D3's dispersion, relaxed 32 placings, and has a work of separation of 0.57 J/m² for this one", "LaP ends, before relaxing and in one cell of its face, in LaP, LaP at 3.0 Å", "TlI ends, before relaxing and in one cell of its face, in TlI, TlI at 2.6 Å"], "other_endings": [], "bonding": "shortest distance across 3.05 Å (Tl–P, the film's atom first); contacts within 1.17 times their covalent radii and 0.7 Å of both atoms' shortest: I–La 4.1 per nm² at 3.29–3.71 Å, Tl–La 2.7 per nm² at 3.59–4.09 Å", "structure": {"cell_A": [[4.278, 8.556, 0.0], [-12.833, 8.556, 0.0], [0.0, 0.0, 53.76]], "symbols": "La P La P La P La P La P La P La P La P La P La P La P La P La P La P La P La P La P La P La P La P La P La P La P La P La P La P La P La P La P La P La P La P La P La P La P La P La P La P La P La P La P La P La P La P La P La P La P La P La P La P La P La P La P La P La P La P La P La P La P La P La P La P La P La P Tl I Tl I Tl I Tl I Tl I Tl I Tl I Tl I Tl I Tl I Tl I Tl I Tl I Tl I Tl I Tl I Tl I Tl I Tl I Tl I Tl I Tl I Tl I Tl I Tl I Tl I Tl I Tl I Tl I Tl I Tl I Tl I Tl I Tl I Tl I", "substrate_atoms": 128, "positions_from_the_learned_potential_A": [[-6.41, 10.71, 6.96], [-8.56, 8.56, 6.9], [-8.55, 8.56, 9.9], [-6.42, 10.7, 9.87], [-6.42, 10.69, 12.88], [-8.56, 8.56, 12.88], [-8.56, 8.56, 15.9], [-6.42, 10.69, 15.9], [-6.42, 10.69, 18.93], [-8.56, 8.56, 18.93], [-8.56, 8.56, 21.95], [-6.42, 10.69, 21.95], [-6.41, 10.68, 24.97], [-8.55, 8.55, 24.99], [-8.53, 8.45, 27.94], [-6.44, 10.67, 27.98], [-6.41, 14.98, 6.96], [-8.56, 12.84, 6.9], [-8.55, 12.84, 9.9], [-6.42, 14.98, 9.87], [-6.42, 14.97, 12.88], [-8.56, 12.83, 12.88], [-8.56, 12.83, 15.9], [-6.42, 14.97, 15.9], [-6.42, 14.97, 18.93], [-8.56, 12.83, 18.93], [-8.56, 12.83, 21.95], [-6.42, 14.97, 21.95], [-6.42, 14.96, 24.93], [-8.57, 12.82, 24.96], [-8.55, 12.85, 27.93], [-6.5, 15.0, 27.82], [-2.14, 6.43, 6.96], [-4.28, 4.29, 6.9], [-4.28, 4.29, 9.9], [-2.14, 6.42, 9.87], [-2.14, 6.42, 12.88], [-4.28, 4.28, 12.88], [-4.28, 4.28, 15.9], [-2.14, 6.42, 15.9], [-2.14, 6.42, 18.93], [-4.28, 4.28, 18.93], [-4.28, 4.28, 21.95], [-2.14, 6.42, 21.95], [-2.12, 6.42, 24.95], [-4.27, 4.27, 24.94], [-4.26, 4.23, 27.81], [-2.11, 6.37, 27.96], [-2.14, 10.71, 6.96], [-4.28, 8.56, 6.9], [-4.28, 8.56, 9.9], [-2.14, 10.7, 9.87], [-2.14, 10.69, 12.88], [-4.28, 8.56, 12.88], [-4.28, 8.56, 15.9], [-2.14, 10.69, 15.9], [-2.14, 10.69, 18.93], [-4.28, 8.56, 18.93], [-4.28, 8.56, 21.95], [-2.14, 10.69, 21.95], [-2.16, 10.69, 24.95], [-4.28, 8.55, 24.97], [-4.27, 8.53, 27.96], [-2.22, 10.76, 27.92], [-6.41, 6.43, 6.96], [-4.28, 12.84, 6.9], [-4.28, 12.84, 9.9], [-6.42, 6.42, 9.87], [-6.42, 6.42, 12.88], [-4.28, 12.83, 12.88], [-4.28, 12.83, 15.9], [-6.42, 6.42, 15.9], [-6.42, 6.42, 18.93], [-4.28, 12.83, 18.93], [-4.28, 12.83, 21.95], [-6.42, 6.42, 21.95], [-6.41, 6.41, 24.93], [-4.29, 12.83, 24.97], [-4.27, 12.88, 27.92], [-6.35, 6.35, 27.83], [-10.69, 10.71, 6.96], [-0.0, 0.01, 6.9], [0.0, 0.01, 9.9], [-10.7, 10.7, 9.87], [-10.69, 10.69, 12.88], [0.0, 0.0, 12.88], [0.0, 0.0, 15.9], [-10.69, 10.69, 15.9], [-10.69, 10.69, 18.93], [0.0, 0.0, 18.93], [0.0, 0.0, 21.95], [-10.69, 10.69, 21.95], [-10.67, 10.69, 24.94], [4.27, 8.55, 24.93], [-0.0, 0.0, 27.8], [-10.64, 10.63, 27.9], [2.14, 6.43, 6.96], [-0.0, 4.29, 6.9], [0.0, 4.29, 9.9], [2.13, 6.42, 9.87], [2.14, 6.42, 12.88], [0.0, 4.28, 12.88], [0.0, 4.28, 15.9], [2.14, 6.42, 15.9], [2.14, 6.42, 18.93], [0.0, 4.28, 18.93], [0.0, 4.28, 21.95], [2.14, 6.42, 21.95], [2.13, 6.41, 24.96], [0.01, 4.27, 24.98], [0.02, 4.21, 27.96], [2.09, 6.44, 27.97], [-2.14, 2.15, 6.96], [-0.0, 8.56, 6.9], [0.0, 8.56, 9.9], [-2.14, 2.14, 9.87], [-2.14, 2.14, 12.88], [0.0, 8.56, 12.88], [0.0, 8.56, 15.9], [-2.14, 2.14, 15.9], [-2.14, 2.14, 18.93], [0.0, 8.56, 18.93], [0.0, 8.56, 21.95], [-2.14, 2.14, 21.95], [-2.13, 2.13, 24.92], [-0.02, 8.55, 24.96], [0.01, 8.59, 27.93], [-2.14, 2.1, 27.81], [3.02, 7.67, 46.79], [-8.7, 13.0, 46.86], [-10.74, 11.95, 44.27], [1.0, 6.5, 44.23], [2.96, 7.76, 41.56], [-8.76, 13.2, 41.57], [-10.74, 11.98, 38.95], [0.97, 6.53, 38.95], [2.96, 7.76, 36.34], [-8.76, 13.2, 36.34], [-10.77, 11.93, 33.85], [1.04, 6.54, 33.65], [2.75, 7.62, 31.0], [-8.76, 13.07, 31.18], [-5.53, 4.24, 46.79], [-0.15, 9.57, 46.86], [-2.19, 8.52, 44.27], [-3.28, 11.64, 44.23], [-5.6, 4.33, 41.56], [-0.2, 9.78, 41.57], [-2.19, 8.56, 38.95], [-3.31, 11.67, 38.95], [-5.6, 4.33, 36.34], [-0.2, 9.78, 36.34], [-2.16, 8.53, 33.78], [-3.24, 11.69, 33.64], [-5.84, 4.4, 31.06], [-0.13, 9.62, 31.09], [-9.81, 9.38, 46.79], [-8.7, 6.15, 46.86], [-6.47, 13.66, 44.27], [-11.83, 8.21, 44.23], [-9.88, 9.47, 41.56], [-8.76, 6.36, 41.57], [-6.46, 13.69, 38.95], [-11.86, 8.25, 38.95], [-9.88, 9.47, 36.34], [-8.76, 6.36, 36.34], [-6.39, 13.74, 33.72], [-11.89, 8.26, 33.65], [-10.21, 9.95, 30.9], [-8.67, 6.31, 30.96], [-1.25, 5.95, 46.79], [-0.15, 2.73, 46.86], [-2.19, 1.68, 44.27], [-3.28, 4.79, 44.23], [-1.32, 6.04, 41.56], [-0.2, 2.94, 41.57], [-2.19, 1.71, 38.95], [-3.31, 4.82, 38.95], [-1.32, 6.04, 36.34], [-0.2, 2.94, 36.34], [-2.17, 1.7, 33.74], [-3.39, 4.81, 33.66], [-1.6, 6.35, 31.02], [-0.22, 3.08, 31.12], [-5.53, 11.09, 46.79], [-4.42, 7.86, 46.86], [-6.47, 6.81, 44.27], [-7.56, 9.93, 44.23], [-5.6, 11.18, 41.56], [-4.48, 8.07, 41.57], [-6.46, 6.85, 38.95], [-7.58, 9.96, 38.95], [-5.6, 11.18, 36.34], [-4.48, 8.07, 36.34], [-6.53, 6.88, 33.79], [-7.59, 9.99, 33.69], [-5.78, 11.22, 31.04], [-4.54, 8.1, 31.2]], "relaxed_positions_A": [[-6.41, 10.71, 6.96], [-8.56, 8.56, 6.9], [-8.55, 8.56, 9.9], [-6.42, 10.7, 9.87], [-6.42, 10.69, 12.88], [-8.56, 8.56, 12.88], [-8.56, 8.56, 15.9], [-6.42, 10.69, 15.9], [-6.42, 10.69, 18.93], [-8.56, 8.56, 18.93], [-8.56, 8.56, 21.95], [-6.42, 10.69, 21.95], [-6.41, 10.69, 25.01], [-8.54, 8.55, 25.01], [-8.54, 8.46, 27.99], [-6.44, 10.69, 28.05], [-6.41, 14.98, 6.96], [-8.56, 12.84, 6.9], [-8.55, 12.84, 9.9], [-6.42, 14.98, 9.87], [-6.42, 14.97, 12.88], [-8.56, 12.83, 12.88], [-8.56, 12.83, 15.9], [-6.42, 14.97, 15.9], [-6.42, 14.97, 18.93], [-8.56, 12.83, 18.93], [-8.56, 12.83, 21.95], [-6.42, 14.97, 21.95], [-6.41, 14.97, 24.96], [-8.57, 12.83, 24.98], [-8.56, 12.86, 27.98], [-6.5, 15.01, 27.86], [-2.14, 6.43, 6.96], [-4.28, 4.29, 6.9], [-4.28, 4.29, 9.9], [-2.14, 6.42, 9.87], [-2.14, 6.42, 12.88], [-4.28, 4.28, 12.88], [-4.28, 4.28, 15.9], [-2.14, 6.42, 15.9], [-2.14, 6.42, 18.93], [-4.28, 4.28, 18.93], [-4.28, 4.28, 21.95], [-2.14, 6.42, 21.95], [-2.12, 6.42, 24.99], [-4.27, 4.28, 24.96], [-4.26, 4.25, 27.87], [-2.11, 6.39, 28.02], [-2.14, 10.71, 6.96], [-4.28, 8.56, 6.9], [-4.28, 8.56, 9.9], [-2.14, 10.7, 9.87], [-2.14, 10.69, 12.88], [-4.28, 8.56, 12.88], [-4.28, 8.56, 15.9], [-2.14, 10.69, 15.9], [-2.14, 10.69, 18.93], [-4.28, 8.56, 18.93], [-4.28, 8.56, 21.95], [-2.14, 10.69, 21.95], [-2.15, 10.69, 24.98], [-4.27, 8.56, 24.99], [-4.28, 8.54, 28.01], [-2.21, 10.78, 27.96], [-6.41, 6.43, 6.96], [-4.28, 12.84, 6.9], [-4.28, 12.84, 9.9], [-6.42, 6.42, 9.87], [-6.42, 6.42, 12.88], [-4.28, 12.83, 12.88], [-4.28, 12.83, 15.9], [-6.42, 6.42, 15.9], [-6.42, 6.42, 18.93], [-4.28, 12.83, 18.93], [-4.28, 12.83, 21.95], [-6.42, 6.42, 21.95], [-6.41, 6.42, 24.96], [-4.29, 12.83, 24.99], [-4.28, 12.9, 27.97], [-6.34, 6.36, 27.87], [-10.69, 10.71, 6.96], [-0.0, 0.01, 6.9], [0.0, 0.01, 9.9], [-10.7, 10.7, 9.87], [-10.69, 10.69, 12.88], [0.0, 0.0, 12.88], [0.0, 0.0, 15.9], [-10.69, 10.69, 15.9], [-10.69, 10.69, 18.93], [0.0, 0.0, 18.93], [0.0, 0.0, 21.95], [-10.69, 10.69, 21.95], [-10.68, 10.7, 24.98], [4.28, 8.56, 24.96], [-0.01, 0.01, 27.86], [-10.64, 10.64, 27.95], [2.14, 6.43, 6.96], [-0.0, 4.29, 6.9], [0.0, 4.29, 9.9], [2.13, 6.42, 9.87], [2.14, 6.42, 12.88], [0.0, 4.28, 12.88], [0.0, 4.28, 15.9], [2.14, 6.42, 15.9], [2.14, 6.42, 18.93], [0.0, 4.28, 18.93], [0.0, 4.28, 21.95], [2.14, 6.42, 21.95], [2.13, 6.41, 24.99], [0.02, 4.28, 25.0], [0.01, 4.22, 28.02], [2.09, 6.46, 28.03], [-2.14, 2.15, 6.96], [-0.0, 8.56, 6.9], [0.0, 8.56, 9.9], [-2.14, 2.14, 9.87], [-2.14, 2.14, 12.88], [0.0, 8.56, 12.88], [0.0, 8.56, 15.9], [-2.14, 2.14, 15.9], [-2.14, 2.14, 18.93], [0.0, 8.56, 18.93], [0.0, 8.56, 21.95], [-2.14, 2.14, 21.95], [-2.13, 2.14, 24.94], [-0.02, 8.56, 24.99], [0.0, 8.62, 27.98], [-2.14, 2.12, 27.84], [3.03, 7.64, 46.79], [-8.7, 12.97, 46.85], [-10.74, 11.92, 44.27], [1.0, 6.48, 44.23], [2.96, 7.73, 41.56], [-8.75, 13.18, 41.56], [-10.74, 11.96, 38.95], [0.98, 6.51, 38.95], [2.96, 7.73, 36.33], [-8.75, 13.18, 36.33], [-10.76, 11.91, 33.86], [1.04, 6.51, 33.69], [2.73, 7.61, 31.03], [-8.76, 13.09, 31.26], [-5.53, 4.22, 46.79], [-0.14, 9.55, 46.85], [-2.18, 8.5, 44.27], [-3.27, 11.61, 44.23], [-5.6, 4.31, 41.56], [-0.19, 9.76, 41.56], [-2.18, 8.53, 38.95], [-3.3, 11.65, 38.95], [-5.6, 4.31, 36.33], [-0.19, 9.76, 36.33], [-2.15, 8.51, 33.8], [-3.23, 11.66, 33.66], [-5.89, 4.39, 31.07], [-0.15, 9.63, 31.17], [-9.81, 9.35, 46.79], [-8.7, 6.13, 46.85], [-6.46, 13.64, 44.27], [-11.83, 8.19, 44.23], [-9.87, 9.44, 41.56], [-8.75, 6.34, 41.56], [-6.46, 13.67, 38.95], [-11.86, 8.22, 38.95], [-9.87, 9.44, 36.33], [-8.75, 6.34, 36.33], [-6.38, 13.72, 33.73], [-11.87, 8.22, 33.7], [-10.24, 10.0, 30.9], [-8.68, 6.3, 31.01], [-1.25, 5.93, 46.79], [-0.14, 2.71, 46.85], [-2.18, 1.66, 44.27], [-3.27, 4.77, 44.23], [-1.32, 6.02, 41.56], [-0.19, 2.91, 41.56], [-2.18, 1.69, 38.95], [-3.3, 4.8, 38.95], [-1.32, 6.02, 36.33], [-0.19, 2.91, 36.33], [-2.16, 1.68, 33.74], [-3.39, 4.77, 33.69], [-1.61, 6.37, 31.03], [-0.21, 3.11, 31.2], [-5.53, 11.07, 46.79], [-4.42, 7.84, 46.85], [-6.46, 6.79, 44.27], [-7.55, 9.9, 44.23], [-5.6, 11.16, 41.56], [-4.47, 8.05, 41.56], [-6.46, 6.82, 38.95], [-7.58, 9.93, 38.95], [-5.6, 11.16, 36.33], [-4.47, 8.05, 36.33], [-6.52, 6.85, 33.79], [-7.59, 9.94, 33.72], [-5.79, 11.22, 31.05], [-4.53, 8.11, 31.26]], "largest_force_eV_per_A": 0.018}, "notes_on_the_results": {"warnings": ["r²SCAN all but closes LaP's gap, so its edges are less sure.", "The comparison with measurements had no search of the whole zone, and took every spin–orbit shift from r²SCAN, so it doesn't test how the edges of LaP and TlI are found here."]}, "run_times": ["structure search with the learned potential PET-MAD and D3 (198 atoms): 146 s on 16 vCPUs (AMD EPYC).", "r²SCAN+rVV10 potentials and edges of a bulk crystal in our DFT code, 2 runs (2 to 4 atoms): 5 to 6 s each on 16 vCPUs (AMD EPYC).", "HSE06 band edges of a bulk crystal in our DFT code, 2 runs (2 to 4 atoms): 6 to 13 s each on 16 vCPUs (AMD EPYC).", "r²SCAN+rVV10 relaxation of a slab in our DFT code, 3 runs (70 to 198 atoms): 105 to 1,124 s each on 16 vCPUs (Intel Xeon).", "r²SCAN+rVV10 single point of a slab in our DFT code, 3 runs (70 to 198 atoms): 59 to 671 s each on 16 vCPUs (Intel Xeon).", "HSE06 band edges of LaP, at listed points and over the zone, in our DFT code (2 atoms): 10 s on 16 vCPUs (AMD EPYC).", "HSE06 band edges of LaP over the zone, without and with spin–orbit coupling, each started from r²SCAN, in our DFT code (2 atoms): 48 s on 16 vCPUs (Intel Xeon).", "HSE06 band edges of TlI, at listed points and over the zone, in our DFT code (4 atoms): 14 s on 16 vCPUs (Intel Xeon).", "HSE06 band edges of TlI over the zone, without and with spin–orbit coupling, each started from r²SCAN, in our DFT code (4 atoms): 87 s on 16 vCPUs (Intel Xeon)."]}